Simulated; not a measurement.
{"reaction": "Rh(hfac)(CO)2 + CH3OH → RhH(CH3O)(hfac)(CO)2", "what": "Oxidative addition in the gas: the metal inserts into the O–H bond of CH3OH.", "abbreviations": {"hfac": "hexafluoroacetylacetonate, C5HO2F6"}, "about": "One reaction of two uncharged molecules in the gas. The first is a precursor for atomic layer or chemical vapour deposition, a fragment of one or the product of its earlier exchanges, and the other a co-reactant, etchant, by-product or radical that it may meet. Such reactions run where doses overlap, and are only analogues of those on a surface. The reaction was listed by rule, so the same pair may react faster in another way, and its molecules may never have been made. Each is taken as a monomer, though some, such as BH3 and many of Al's, dimerise. Formulas show which atoms are joined, and no multiple bonds.", "method": {"program": "PySCF 2.15.1, in Gaussian basis sets with density fitting. Elements beyond Kr have scalar-relativistic core potentials, and lighter ones no relativity.", "search": "The learned potential OrbMol-v2 searched each molecule's shapes, conformers and spins. It sought the path from random guesses with the bonds half made, and by drawing the free molecules together, and followed each saddle down on both sides. Isomers of one complex are taken to interconvert freely.", "structures": "The lowest few forms of each molecule and the lowest path's saddles were relaxed in ωB97X-D3(BJ), in def2-TZVP with def2-SVP on C and H. So were that path's intermediates, and the reactants' complex and the deepest one where the potential binds them by over 34 kJ/mol, in one whole spin. That functional also gave the harmonic vibrations (by finite differences), the dipoles, the Mayer bond orders and the Hirshfeld charges, whose free atoms are spherical, spin-restricted Hartree–Fock ones.", "energies": "Single points on those structures in def2-TZVPD, with no counterpoise correction. ωB97M-V is the main method, and each molecule has the spin that is lowest in it. Open shells are unrestricted, and so is a singlet saddle, pair's complex or molecule with a partly filled d shell, where ωB97X-D3(BJ) finds that lower. Those states were tested for stability only in that functional, from which the others start. The d⁰ molecules of Cr, Ru and Os were tested too, unless a doubt says otherwise, but are taken as open shells only where all four functionals prefer that by 8 kJ/mol or more, since exact exchange favours it. Other singlet molecules are restricted and untested. r²SCAN has no exact exchange, and usually puts barriers too low. Spin–orbit coupling is left out, but for the levels of free O, OH and halogen atoms, which are from separate first-order PBE0 runs in our DFT code.", "thermal_terms": "Ideal gases at 1 bar, of rigid rotors with unscaled harmonic vibrations, each in one conformer. The entropy of modes under about 100 cm⁻¹ is damped by Grimme's formula. All the methods share these terms.", "rates": "Transition-state theory from the free reactants over each saddle, with Eckart's tunnelling. That is in series with their meeting, as hard spheres 5 Å across, and with the products' parting, by detailed balance with such a meeting (or for a single product, with its falling apart at kT/h). They're forward rates, in the limit of high pressure, with any complex in a steady state. An error of 10 kJ/mol changes one eightfold at 300 °C. The shared entropies' error can be tenfold too, and isn't in the spread."}, "known_errors": ["Against measurements on small molecules, ωB97M-V missed three of our five marks. Its reaction enthalpies are off by 7 kJ/mol on average (8%) in 27 cases with no transition metal, which passed, and by 20 (24%) in 14 with one, which missed. Its 16 rates of abstraction are off threefold on average, which passed. Its 12 other rates are off twentyfold, and their changes between like cases by 106%, which missed. The worst are its only two of transition metals: Ti(NMe2)4 with NH3 is ten million times too slow, for no known reason, and Fe(CO)4 with H2, which changes spin, 20,000 times too fast. Its 20 activation energies are off by 7 kJ/mol (42%), which missed. In that order CCSD(T), which lacks that Ti case, is off by 6%, 16%, elevenfold, eightfold and 21%. Four more cases have no calculated rate. Nearly all the rates are of silanes and germanes, and none is of Mo, W, Ru, Rh or Ir, nor of an exchange between centres, a silylation, an addition to an oxo or a transfer of O.", "In 47 random cases with a rate, most of them small, a separate search from other random starts gave one over ten times higher in 1 (2%), by 300,000 times, and over ten times lower in 2.", "DFT refines only the potential's lowest saddle for a stage, unless that fails. "], "molecules": {"Rh(hfac)(CO)2": {"spin": "singlet", "charges_e": ["Rh +0.25"], "dipole_D": 1.22, "symmetry_number": 2}, "CH3OH": {"spin": "singlet", "reacting_bonds": ["O–H 0.96 Å, order 0.98"], "charges_e": ["O -0.26"], "dipole_D": 1.78, "symmetry_number": 1}, "RhH(CH3O)(hfac)(CO)2": {"spin": "singlet", "reacting_bonds": ["Rh–O 1.96 Å, order 0.78", "Rh–H 1.53 Å, order 0.91"], "charges_e": ["Rh +0.46"], "dipole_D": 3.84, "symmetry_number": 1}}, "the_parted_bond_in_the_product": "O–H 2.54 Å, order 0.00", "reaction_enthalpy_at_298_K_kJ_mol": {"ωB97M-V": 99.3, "PW6B95-D3(BJ)": 111.1, "PBE0-D3(BJ)": 106.5, "r²SCAN-D4": 71.0, "range": "40.1 kJ/mol, 41% of their mean size", "signs": "agree"}, "of_which_zero_point_kJ_mol": -0.8, "reaction_entropy_at_298_K_J_mol_K": -165.8, "ωB97M-V_reaction_free_energy_at_1_bar_kJ_mol": {"100 °C": 161.7, "200 °C": 178.8, "300 °C": 195.8, "400 °C": 212.7}, "paths": [{"whole_spin": "singlet", "tries": 240, "path": "The lowest found. A lower one may exist.", "stages": [{"saddle_between": "the reactants' complex and the product, by descents on the potential, whose saddle is like this one", "imaginary_mode_cm-1": "1222i", "enthalpy_over_the_free_reactants_at_298_K_kJ_mol": {"ωB97M-V": 173.4, "PW6B95-D3(BJ)": 179.7, "PBE0-D3(BJ)": 173.6, "r²SCAN-D4": 141.4, "range": "38.3 kJ/mol, 23% of their mean size", "signs": "agree"}, "of_which_zero_point_kJ_mol": -7.6, "entropy_at_298_K_J_mol_K": -157.5, "parting": ["O–H 1.48 Å, order 0.29"], "forming": ["Rh–O 2.03 Å, order 0.54", "Rh–H 1.57 Å, order 0.67"], "charge_on_the_first_reactants_atoms_e": 0.14, "structure_Å": "Rh 0.00 0.00 0.00; C 0.47 0.52 -1.74; O 0.78 0.82 -2.79; C -1.88 0.17 -0.34; O -3.00 0.32 -0.47; O 0.06 -2.32 -0.27; C -0.10 -3.11 0.66; C -0.41 -2.82 2.02; H -0.53 -3.65 2.71; C -0.55 -1.53 2.53; O -0.46 -0.40 1.96; C -0.86 -1.37 4.04; F -2.00 -0.69 4.20; F 0.13 -0.68 4.63; F -0.99 -2.54 4.68; C 0.10 -4.61 0.32; F -0.09 -4.84 -0.98; F -0.74 -5.40 1.01; F 1.36 -4.97 0.63; C 2.39 -0.05 1.74; H 2.26 -1.14 1.85; H 3.47 0.18 1.79; H 1.88 0.45 2.59; O 1.92 0.41 0.48; H 0.74 1.30 0.47"}]}], "rates": {"°C": [100, 200, 300, 400], "log10_rate_constant_cm3_per_molecule_and_s": {"ωB97M-V": [-38.5, -33.4, -30.1, -27.7], "PW6B95-D3(BJ)": [-39.4, -34.1, -30.6, -28.2], "PBE0-D3(BJ)": [-38.5, -33.5, -30.1, -27.7], "r²SCAN-D4": [-34.0, -29.9, -27.2, -25.2], "range": [5.4, 4.2, 3.4, 3.0]}, "ωB97M-V_log10_chance_per_collision": [-29.1, -24.1, -20.8, -18.4], "ωB97M-V_limited_at_300_°C_by": "a saddle", "ωB97M-V_tunnelling_factor_at_the_highest_saddle": [3.0, 1.9, 1.5, 1.4]}, "doubts": ["A single product has to lose its energy in collisions, so at a reactor's low pressure the rate can be far lower, or the product may fall apart in another way.", "Some of these results are doubtful; see the notes after them."], "notes_on_the_results": {"doubts": ["In ωB97X-D3(BJ) RhH(CH3O)(hfac)(CO)2 has a singlet form at least 46 kJ/mol lower, in which a new O–C bond has formed, so it may not last."]}, "run_times": ["search over shapes, conformers and spins, with the learned potential OrbMol-v2, 2 runs (6 to 19 atoms): 12 to 76 s each on 4 vCPUs (AMD EPYC).", "ωB97X-D3(BJ) relaxations and vibrations, and single points in four functionals, in PySCF, 2 runs (19 to 25 atoms): 2,607 to 7,993 s each on 32 vCPUs (AMD EPYC, Intel Xeon).", "ωB97X-D3(BJ) relaxations and vibrations, and single points in four functionals, in PySCF (6 atoms): 31 s on 4 vCPUs (AMD EPYC).", "search over shapes, conformers and spins, with the learned potential OrbMol-v2 (25 atoms): 268 s on 16 vCPUs (AMD EPYC).", "search for a reaction's path, with the learned potential OrbMol-v2, 3 runs (25 atoms): 659 to 1,356 s each on 16 vCPUs (AMD EPYC, Intel Xeon).", "ωB97X-D3(BJ) saddle search and vibrations, and single points in four functionals, in PySCF (25 atoms): 5,617 s on 32 vCPUs (AMD EPYC)."]}